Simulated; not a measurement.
{"formula": "CsMgSbS3", "space_group": "P2_1/m", "property": "Bader charges", "method": {"name": "r²SCAN+rVV10, with Bader's analysis of the density", "program": "our DFT code", "known_error": "In our tests on over 100 crystals, our DFT code's and VASP's mean charges of an element differed by 0.01 e in the median, and by about 0.3 e at most, in perchlorates, where our DFT code's match a calculation with all the electrons."}, "notes": ["Sites are numbered by element in the order of the structure's list, and are given only where an element's atoms differ by 0.05 e or more.", "A Bader charge is not an oxidation state: in a salt it's usually smaller, and in an alloy it also counts how the atoms share the space.", "Our own script averages the atoms' charges, and gives any maximum of the density on a bond between two like atoms of a non-metal or metalloid to those atoms.", "The values leave out spin–orbit coupling.", "The remaining notes are on the crystal's structure and ground state.", "The gap in r²SCAN+rVV10 is typically 20 to 30% too narrow, by our tests."], "values": {"mean_charges_e": {"Cs": 0.82, "Mg": 1.66, "Sb": 1.27, "S": -1.25}, "charges_of_unlike_sites_e": {"S1": -1.18, "S2": -0.96, "S3": -1.62}, "mean_basin_volumes_Å3": {"Cs": 37.5, "Sb": 22.9, "Mg": 6.2, "S": 34.7}}, "structure": {"cell": {"a": 9.494, "b": 4.069, "c": 10.014, "beta": 106.19}, "sites": [["Cs", "2e", 0.1803, 0.25, 0.2189], ["Sb", "2e", 0.6494, 0.25, 0.1338], ["Mg", "2e", 0.0984, 0.25, 0.6024], ["S", "2e", 0.1574, 0.25, 0.8584], ["S", "2e", 0.5671, 0.25, 0.8802], ["S", "2e", 0.829, 0.25, 0.4934]], "relaxed_in": "r²SCAN+rVV10", "starting_structure": "a guess, made by putting other elements into a known structure and scaling its cell"}, "ground_state": {"method": "r²SCAN+rVV10", "program": "our DFT code", "energy_above_hull_meV_per_atom": 83, "magnetic_order": "none"}, "notes_on_the_results": {"notes": ["The basins leave out 8% of the cell, where the density is under 0.001 electrons per bohr³."]}, "run_times": {"this_property": ["Our DFT code, r²SCAN+rVV10 single point with Bader charges (12 atoms, 100 k-points): 14 s on 16 vCPUs (Intel Xeon)."]}}